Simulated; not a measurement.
{"series": "Thermal ALD on Ni(111) with (CH3)3CNH2", "what_changes": "the metal's precursor", "about": "These values are gathered from the members' own records, and the series may have further members that aren't given here. A pair of members is compared in the methods that have both. The methods disagree on it if two put it in opposite orders, each by more than any stated margin, and it's otherwise too close to tell if one is within that margin. Signs are counted likewise. A percentage is null where the mean size is within the margin. Agreement between methods doesn't show that they're right.", "quantities": [{"quantity": "the lowest temperature at which the film grows, limited or not, in K", "methods_and_checks": ["Our own mean-field simulations of thermal ALD on one face of the film, every 25 °C from 50 to 650 °C, with rate constants from plane-wave DFT: rev-vdW-DF2's structures and vibrations, and each functional's single points. Doses are 10 Pa of the precursor for 2 s and 100 Pa of each co-reactant for 10 s. optB88-vdW is close kin to rev-vdW-DF2, and RPBE has no dispersion, which can give a molecule a false barrier to landing. The model has only the film's own surface and buries free carbon only where a quantity says so, so it can miss the decomposition that ends a real window. It assumes that by-products never return, so that an uphill cycle can run, that a dose of Si or B limits itself, and that just one layer of a compound film can react in a cycle, and mixes freely. It also assumes that H and a co-reactant's own species don't crowd the precursor's, though in DFT's layers they do. Many windows rest on that, so a note gives rev-vdW-DF2's value with shared crowding where it differs. Each cycle has its own list of steps, whose choice can change a carbon-bearing precursor's growth hundreds of times, and decide whether there is any. A full layer can jam, since a step's products need their whole size in it, which can give a false lack of growth. Growth can be very sensitive to those sizes: making one residue 7% smaller cut one cycle's a hundredfold, and giving fragments that differ only in H their own sizes, in place of one, moved some onsets by over 200 K, in several functionals alike. Growth counts as the film's where it's near its composition, the precursor doesn't go on depositing with its residues, and no one foreign solid stays favoured, with over one atom a nm² of its foreign elements on the face, through all the doses (in unlimited growth, the precursor's) of the last cycle, or of most of the last ones where they swing. One usually is after some dose, so a real film may be impure. Growth doesn't count as self-limited where a longer dose of the precursor, or of a co-reactant with Al or Zn, was found to raise the deposit steeply, to several layers. All four functionals put every checked deposition from a halide, a carbonyl or RuO4 too far uphill, by about half of its enthalpy's mean size, so a lack of growth, or etching, may be false even where they agree. This model missed our pass mark against published processes (70% of each outcome right, and temperatures within 50 K, better than guessing their median and 75% in order). So did an earlier version, whose cases guided its changes. It ran at its own doses, on flat faces, and is fitted to no case, but wasn't built blind to any. Growth counted, self-limited or not, at any temperature that the paper tried, unless one foreign solid stayed favoured. The figures are rev-vdW-DF2's. Its new cases are too few for a pass. Of 6 processes that grew the metal, it grew it in 3, but all of those are just old cases with one more dose. In 6 that grew an oxide or a nitride, it grew no metal, but nothing else either. For 7 precursors, its temperatures of decomposition were a mean 219 K from the published ones (42% of the absolute temperature; +162 K with its sign), or 120 K (23%; +40 K) if their carbon can become graphite, against 85 K for guessing their median. Many of the published ones are only upper bounds, and one is disputed. On the old cases, which are no test of the changes, it grew the metal in 19 of the 24 that did (RPBE in 4, and rev-vdW-DF2 in 2 if every adsorbate crowds every other), and wrongly in 3 of the 11 that didn't. It was off by 78 K (16%; +58 K) in 18 lowest reported temperatures of growth, against 47 K for guessing, and by 267 K (50%; +255 K) in 8 of decomposition, or 126 K (24%; +37 K) with graphite, against 86 K. Temperatures outside 50 to 650 °C count as those ends, and without graphite 9 of the 15 precursors didn't decompose below 650 °C. Most of the processes that grew the metal burn the ligands of Ru, Rh or Ir, and none confirms the model's growth from a chloride, or of a silicide or an aluminide. The model also missed our pass mark on published processes for Co, Cu, Ni, Pt, W and four nitrides, with no silicide or aluminide among them. They were listed beforehand, but the model was then changed after runs on closely related cycles, and a few weren't calculated. In rev-vdW-DF2 it grew the metal in 13 of 15 that did (7 if every adsorbate crowds every other, and 4 in RPBE), though two of those were only a Cu precursor's own decomposition. The count stayed at 13 until more of nitrogen's steps were added, which made it 14, but that came after these results had been seen, so the gain is no test. It grew the metal in just 2 of 12 more that had been set aside as poorer tests. It grew a conducting nitride in 2 of 10 that did, and only from 450 °C. Of 28 that gave an oxide, another nitride or nothing, it wrongly grew the conductor in 11 (4 with that crowding), and nothing in 14. With O₂ or O₃ as the only co-reactant, all 12 processes of Co, Cu, Ni and W really gave oxides, but it gave the metal in 7. It was off by a mean 122 K (23% of the absolute temperature; +89 K with its sign) in 11 lowest reported temperatures of growth, most of all on the nitrides, against 79 K for guessing their median. In 11 temperatures of decomposition, many only bounds and none on Cu or Ni, it was off by 264 K (51%; +264 K), or 135 K (26%; +84 K) with graphite, against 66 K. Those figures count as 650 °C the 2 that didn't grow below that, and the 7 that didn't decompose (1 with graphite)."], "members": [{"member": "Ni(CH2CHCH2)2", "note": "None up to 923 K in rev-vdW-DF2, r²SCAN+rVV10, optB88-vdW and RPBE. The cycles already deposit from 573 K in rev-vdW-DF2 (solid C), 573 K in r²SCAN+rVV10 (solid C) and 648 K in optB88-vdW (solid C), and only the favouring of that solid keeps this from counting. How much of it would form wasn't calculated. The precursor's carbon has no sink in the model's main runs, so any that stays shuts the face, and limits the growth by assumption. A lack of deposition by the precursor alone, or a window's upper end, is therefore no sign that it's stable. In the other limit, if its carbon can also become graphite with no barrier, which may be too easy, the precursor alone first goes on depositing at 150 °C in rev-vdW-DF2. Only bare C atoms and chains become graphite, so any other fragments can jam the face, and delay that by over 100 K."}, {"member": "Ni(CH2CHCH2)Cp", "note": "None up to 923 K in rev-vdW-DF2, r²SCAN+rVV10, optB88-vdW and RPBE. The cycles already deposit from 898 K in r²SCAN+rVV10 (solid C), and only the favouring of that solid keeps this from counting. How much of it would form wasn't calculated. The precursor's carbon has no sink in the model's main runs, so any that stays shuts the face, and limits the growth by assumption. A lack of deposition by the precursor alone, or a window's upper end, is therefore no sign that it's stable. In the other limit, if its carbon can also become graphite with no barrier, which may be too easy, the precursor alone first goes on depositing at 300 °C in rev-vdW-DF2. Only bare C atoms and chains become graphite, so any other fragments can jam the face, and delay that by over 100 K."}, {"member": "Ni(CO)4", "note": "None up to 923 K in rev-vdW-DF2, r²SCAN+rVV10 and optB88-vdW. Perhaps lower in RPBE. With shared crowding, 348 K. The cycles already deposit from 348 K in rev-vdW-DF2 (solid C), 348 K in r²SCAN+rVV10 (solid C) and 348 K in optB88-vdW (solid C), and only the favouring of that solid keeps this from counting. How much of it would form wasn't calculated. With no Hubbard U, rev-vdW-DF2 forms NiO from its elements with a static energy of -1.50 eV, 40% less in size than r²SCAN+rVV10's -2.51, so it may miss an oxide. The precursor's carbon has no sink in the model's main runs, so any that stays shuts the face, and limits the growth by assumption. A lack of deposition by the precursor alone, or a window's upper end, is therefore no sign that it's stable. In the other limit, if its carbon can also become graphite with no barrier, which may be too easy, the precursor alone first goes on depositing at 75 °C in rev-vdW-DF2. Only bare C atoms and chains become graphite, so any other fragments can jam the face, and delay that by over 100 K.", "RPBE": 323.0}, {"member": "Ni(EtCp)2", "note": "None up to 923 K in rev-vdW-DF2, r²SCAN+rVV10, optB88-vdW and RPBE. The precursor's carbon has no sink in the model's main runs, so any that stays shuts the face, and limits the growth by assumption. A lack of deposition by the precursor alone, or a window's upper end, is therefore no sign that it's stable. In the other limit, if its carbon can also become graphite with no barrier, which may be too easy, the precursor alone first goes on depositing at 350 °C in rev-vdW-DF2. Only bare C atoms and chains become graphite, so any other fragments can jam the face, and delay that by over 100 K."}, {"member": "Ni(Me-amd)2", "note": "None up to 923 K in rev-vdW-DF2, r²SCAN+rVV10, optB88-vdW and RPBE. The precursor's carbon has no sink in the model's main runs, so any that stays shuts the face, and limits the growth by assumption. A lack of deposition by the precursor alone, or a window's upper end, is therefore no sign that it's stable. In the other limit, if its carbon can also become graphite with no barrier, which may be too easy, the precursor alone first goes on depositing at 300 °C in rev-vdW-DF2. Only bare C atoms and chains become graphite, so any other fragments can jam the face, and delay that by over 100 K."}, {"member": "Ni(acac)2", "note": "None up to 923 K in rev-vdW-DF2, r²SCAN+rVV10, optB88-vdW and RPBE. With no Hubbard U, rev-vdW-DF2 forms NiO from its elements with a static energy of -1.50 eV, 40% less in size than r²SCAN+rVV10's -2.51, so it may miss an oxide. The precursor's carbon has no sink in the model's main runs, so any that stays shuts the face, and limits the growth by assumption. A lack of deposition by the precursor alone, or a window's upper end, is therefore no sign that it's stable. In the other limit, if its carbon can also become graphite with no barrier, which may be too easy, the precursor alone first goes on depositing at 225 °C in rev-vdW-DF2. Only bare C atoms and chains become graphite, so any other fragments can jam the face, and delay that by over 100 K."}, {"member": "Ni(dmap)2", "note": "None up to 923 K in rev-vdW-DF2, r²SCAN+rVV10, optB88-vdW and RPBE. With no Hubbard U, rev-vdW-DF2 forms NiO from its elements with a static energy of -1.50 eV, 40% less in size than r²SCAN+rVV10's -2.51, so it may miss an oxide. The precursor's carbon has no sink in the model's main runs, so any that stays shuts the face, and limits the growth by assumption. A lack of deposition by the precursor alone, or a window's upper end, is therefore no sign that it's stable. In the other limit, if its carbon can also become graphite with no barrier, which may be too easy, the precursor alone first goes on depositing at 150 °C in rev-vdW-DF2. Only bare C atoms and chains become graphite, so any other fragments can jam the face, and delay that by over 100 K."}, {"member": "Ni(iPr-dad)2", "note": "None up to 923 K in rev-vdW-DF2, r²SCAN+rVV10, optB88-vdW and RPBE. The precursor's carbon has no sink in the model's main runs, so any that stays shuts the face, and limits the growth by assumption. A lack of deposition by the precursor alone, or a window's upper end, is therefore no sign that it's stable. In the other limit, if its carbon can also become graphite with no barrier, which may be too easy, the precursor alone first goes on depositing at 200 °C in rev-vdW-DF2. Only bare C atoms and chains become graphite, so any other fragments can jam the face, and delay that by over 100 K."}, {"member": "Ni(tmeda)Cl2", "note": "None up to 923 K in rev-vdW-DF2, r²SCAN+rVV10, optB88-vdW and RPBE. The cycles already deposit from 673 K in rev-vdW-DF2 (solid C) and 648 K in RPBE (solid C), and only the favouring of that solid keeps this from counting. How much of it would form wasn't calculated. The precursor's carbon has no sink in the model's main runs, so any that stays shuts the face, and limits the growth by assumption. A lack of deposition by the precursor alone, or a window's upper end, is therefore no sign that it's stable. In the other limit, if its carbon can also become graphite with no barrier, which may be too easy, the precursor alone first goes on depositing at 500 °C in rev-vdW-DF2. Only bare C atoms and chains become graphite, so any other fragments can jam the face, and delay that by over 100 K. Each functional takes free Ni(tmeda)Cl2 at its own lowest spin, with 0 unpaired electrons in rev-vdW-DF2, but 2 in r²SCAN+rVV10 and 2 in RPBE. On the face they all began from rev-vdW-DF2's spin, so one that favours another may bind it too weakly, by up to several tenths of an eV."}, {"member": "NiCl2", "note": "None up to 923 K in r²SCAN+rVV10 and RPBE. The cycles already deposit from 923 K in RPBE (solid C), and only the favouring of that solid keeps this from counting. How much of it would form wasn't calculated. For this halide the functionals may err downhill. rev-vdW-DF2's enthalpy of NiCl2(g) → Ni(s) + Cl2(g) at 25 °C is 0.29 eV, 63% under CCSD(T)'s 0.78 (which uses the metal's measured sublimation), and optB88-vdW's is near it. So their growth, above all by the precursor alone, may be false or begin too cold. In rev-vdW-DF2 NiCl2's dose is over 10,000 times its vapour pressure at 50 to 275 °C, so it would probably just condense there. The model doesn't let it, so any growth there may be false. ", "rev-vdW-DF2": 598.0, "optB88-vdW": 623.0}, {"member": "NiCp(NO)", "note": "None up to 923 K in rev-vdW-DF2, r²SCAN+rVV10, optB88-vdW and RPBE. With no Hubbard U, rev-vdW-DF2 forms NiO from its elements with a static energy of -1.50 eV, 40% less in size than r²SCAN+rVV10's -2.51, so it may miss an oxide. The precursor's carbon has no sink in the model's main runs, so any that stays shuts the face, and limits the growth by assumption. A lack of deposition by the precursor alone, or a window's upper end, is therefore no sign that it's stable. In the other limit, if its carbon can also become graphite with no barrier, which may be too easy, the precursor alone first goes on depositing at 300 °C in rev-vdW-DF2. Only bare C atoms and chains become graphite, so any other fragments can jam the face, and delay that by over 100 K."}, {"member": "NiCp2", "note": "None up to 923 K in rev-vdW-DF2, r²SCAN+rVV10, optB88-vdW and RPBE. The precursor's carbon has no sink in the model's main runs, so any that stays shuts the face, and limits the growth by assumption. A lack of deposition by the precursor alone, or a window's upper end, is therefore no sign that it's stable. In the other limit, if its carbon can also become graphite with no barrier, which may be too easy, the precursor alone first goes on depositing at 275 °C in rev-vdW-DF2. Only bare C atoms and chains become graphite, so any other fragments can jam the face, and delay that by over 100 K."}]}, {"quantity": "the lowest temperature at which the precursor by itself goes on depositing its metal, or a carbide, nitride, oxide or phosphide of it, in K", "methods_and_checks": ["Our own mean-field simulations of thermal ALD on one face of the film, every 25 °C from 50 to 650 °C, with rate constants from plane-wave DFT: rev-vdW-DF2's structures and vibrations, and each functional's single points. Doses are 10 Pa of the precursor for 2 s and 100 Pa of each co-reactant for 10 s. optB88-vdW is close kin to rev-vdW-DF2, and RPBE has no dispersion, which can give a molecule a false barrier to landing. The model has only the film's own surface and buries free carbon only where a quantity says so, so it can miss the decomposition that ends a real window. It assumes that by-products never return, so that an uphill cycle can run, that a dose of Si or B limits itself, and that just one layer of a compound film can react in a cycle, and mixes freely. It also assumes that H and a co-reactant's own species don't crowd the precursor's, though in DFT's layers they do. Many windows rest on that, so a note gives rev-vdW-DF2's value with shared crowding where it differs. Each cycle has its own list of steps, whose choice can change a carbon-bearing precursor's growth hundreds of times, and decide whether there is any. A full layer can jam, since a step's products need their whole size in it, which can give a false lack of growth. Growth can be very sensitive to those sizes: making one residue 7% smaller cut one cycle's a hundredfold, and giving fragments that differ only in H their own sizes, in place of one, moved some onsets by over 200 K, in several functionals alike. Growth counts as the film's where it's near its composition, the precursor doesn't go on depositing with its residues, and no one foreign solid stays favoured, with over one atom a nm² of its foreign elements on the face, through all the doses (in unlimited growth, the precursor's) of the last cycle, or of most of the last ones where they swing. One usually is after some dose, so a real film may be impure. Growth doesn't count as self-limited where a longer dose of the precursor, or of a co-reactant with Al or Zn, was found to raise the deposit steeply, to several layers. All four functionals put every checked deposition from a halide, a carbonyl or RuO4 too far uphill, by about half of its enthalpy's mean size, so a lack of growth, or etching, may be false even where they agree. This model missed our pass mark against published processes (70% of each outcome right, and temperatures within 50 K, better than guessing their median and 75% in order). So did an earlier version, whose cases guided its changes. It ran at its own doses, on flat faces, and is fitted to no case, but wasn't built blind to any. Growth counted, self-limited or not, at any temperature that the paper tried, unless one foreign solid stayed favoured. The figures are rev-vdW-DF2's. Its new cases are too few for a pass. Of 6 processes that grew the metal, it grew it in 3, but all of those are just old cases with one more dose. In 6 that grew an oxide or a nitride, it grew no metal, but nothing else either. For 7 precursors, its temperatures of decomposition were a mean 219 K from the published ones (42% of the absolute temperature; +162 K with its sign), or 120 K (23%; +40 K) if their carbon can become graphite, against 85 K for guessing their median. Many of the published ones are only upper bounds, and one is disputed. On the old cases, which are no test of the changes, it grew the metal in 19 of the 24 that did (RPBE in 4, and rev-vdW-DF2 in 2 if every adsorbate crowds every other), and wrongly in 3 of the 11 that didn't. It was off by 78 K (16%; +58 K) in 18 lowest reported temperatures of growth, against 47 K for guessing, and by 267 K (50%; +255 K) in 8 of decomposition, or 126 K (24%; +37 K) with graphite, against 86 K. Temperatures outside 50 to 650 °C count as those ends, and without graphite 9 of the 15 precursors didn't decompose below 650 °C. Most of the processes that grew the metal burn the ligands of Ru, Rh or Ir, and none confirms the model's growth from a chloride, or of a silicide or an aluminide. The model also missed our pass mark on published processes for Co, Cu, Ni, Pt, W and four nitrides, with no silicide or aluminide among them. They were listed beforehand, but the model was then changed after runs on closely related cycles, and a few weren't calculated. In rev-vdW-DF2 it grew the metal in 13 of 15 that did (7 if every adsorbate crowds every other, and 4 in RPBE), though two of those were only a Cu precursor's own decomposition. The count stayed at 13 until more of nitrogen's steps were added, which made it 14, but that came after these results had been seen, so the gain is no test. It grew the metal in just 2 of 12 more that had been set aside as poorer tests. It grew a conducting nitride in 2 of 10 that did, and only from 450 °C. Of 28 that gave an oxide, another nitride or nothing, it wrongly grew the conductor in 11 (4 with that crowding), and nothing in 14. With O₂ or O₃ as the only co-reactant, all 12 processes of Co, Cu, Ni and W really gave oxides, but it gave the metal in 7. It was off by a mean 122 K (23% of the absolute temperature; +89 K with its sign) in 11 lowest reported temperatures of growth, most of all on the nitrides, against 79 K for guessing their median. In 11 temperatures of decomposition, many only bounds and none on Cu or Ni, it was off by 264 K (51%; +264 K), or 135 K (26%; +84 K) with graphite, against 66 K. Those figures count as 650 °C the 2 that didn't grow below that, and the 7 that didn't decompose (1 with graphite)."], "members": [{"member": "Ni(CH2CHCH2)2", "note": "No temperature can be given in RPBE. With shared crowding, 473 K. The precursor's carbon has no sink in the model's main runs, so any that stays shuts the face, and limits the growth by assumption. A lack of deposition by the precursor alone, or a window's upper end, is therefore no sign that it's stable. In the other limit, if its carbon can also become graphite with no barrier, which may be too easy, the precursor alone first goes on depositing at 150 °C in rev-vdW-DF2. Only bare C atoms and chains become graphite, so any other fragments can jam the face, and delay that by over 100 K.", "rev-vdW-DF2": 498.0, "r²SCAN+rVV10": 573.0, "optB88-vdW": 473.0}, {"member": "Ni(CH2CHCH2)Cp", "note": "No temperature can be given in RPBE. With shared crowding, 798 K. The precursor's carbon has no sink in the model's main runs, so any that stays shuts the face, and limits the growth by assumption. A lack of deposition by the precursor alone, or a window's upper end, is therefore no sign that it's stable. In the other limit, if its carbon can also become graphite with no barrier, which may be too easy, the precursor alone first goes on depositing at 300 °C in rev-vdW-DF2. Only bare C atoms and chains become graphite, so any other fragments can jam the face, and delay that by over 100 K.", "rev-vdW-DF2": 823.0, "r²SCAN+rVV10": 873.0, "optB88-vdW": 798.0}, {"member": "Ni(CO)4", "note": "Perhaps lower in RPBE. With no Hubbard U, rev-vdW-DF2 forms NiO from its elements with a static energy of -1.50 eV, 40% less in size than r²SCAN+rVV10's -2.51, so it may miss an oxide. The precursor's carbon has no sink in the model's main runs, so any that stays shuts the face, and limits the growth by assumption. A lack of deposition by the precursor alone, or a window's upper end, is therefore no sign that it's stable. In the other limit, if its carbon can also become graphite with no barrier, which may be too easy, the precursor alone first goes on depositing at 75 °C in rev-vdW-DF2. Only bare C atoms and chains become graphite, so any other fragments can jam the face, and delay that by over 100 K.", "rev-vdW-DF2": 348.0, "r²SCAN+rVV10": 348.0, "optB88-vdW": 348.0, "RPBE": 323.0}, {"member": "Ni(EtCp)2", "note": "No temperature can be given in rev-vdW-DF2, r²SCAN+rVV10, optB88-vdW and RPBE. The precursor's carbon has no sink in the model's main runs, so any that stays shuts the face, and limits the growth by assumption. A lack of deposition by the precursor alone, or a window's upper end, is therefore no sign that it's stable. In the other limit, if its carbon can also become graphite with no barrier, which may be too easy, the precursor alone first goes on depositing at 350 °C in rev-vdW-DF2. Only bare C atoms and chains become graphite, so any other fragments can jam the face, and delay that by over 100 K."}, {"member": "Ni(Me-amd)2", "note": "No temperature can be given in rev-vdW-DF2, r²SCAN+rVV10, optB88-vdW and RPBE. The precursor's carbon has no sink in the model's main runs, so any that stays shuts the face, and limits the growth by assumption. A lack of deposition by the precursor alone, or a window's upper end, is therefore no sign that it's stable. In the other limit, if its carbon can also become graphite with no barrier, which may be too easy, the precursor alone first goes on depositing at 300 °C in rev-vdW-DF2. Only bare C atoms and chains become graphite, so any other fragments can jam the face, and delay that by over 100 K."}, {"member": "Ni(acac)2", "note": "No temperature can be given in rev-vdW-DF2, r²SCAN+rVV10, optB88-vdW and RPBE. With no Hubbard U, rev-vdW-DF2 forms NiO from its elements with a static energy of -1.50 eV, 40% less in size than r²SCAN+rVV10's -2.51, so it may miss an oxide. The precursor's carbon has no sink in the model's main runs, so any that stays shuts the face, and limits the growth by assumption. A lack of deposition by the precursor alone, or a window's upper end, is therefore no sign that it's stable. In the other limit, if its carbon can also become graphite with no barrier, which may be too easy, the precursor alone first goes on depositing at 225 °C in rev-vdW-DF2. Only bare C atoms and chains become graphite, so any other fragments can jam the face, and delay that by over 100 K."}, {"member": "Ni(dmap)2", "note": "No temperature can be given in r²SCAN+rVV10 and RPBE. With shared crowding, 473 K. With no Hubbard U, rev-vdW-DF2 forms NiO from its elements with a static energy of -1.50 eV, 40% less in size than r²SCAN+rVV10's -2.51, so it may miss an oxide. The precursor's carbon has no sink in the model's main runs, so any that stays shuts the face, and limits the growth by assumption. A lack of deposition by the precursor alone, or a window's upper end, is therefore no sign that it's stable. In the other limit, if its carbon can also become graphite with no barrier, which may be too easy, the precursor alone first goes on depositing at 150 °C in rev-vdW-DF2. Only bare C atoms and chains become graphite, so any other fragments can jam the face, and delay that by over 100 K.", "rev-vdW-DF2": 448.0, "optB88-vdW": 448.0}, {"member": "Ni(iPr-dad)2", "note": "No temperature can be given in rev-vdW-DF2, r²SCAN+rVV10, optB88-vdW and RPBE. The precursor's carbon has no sink in the model's main runs, so any that stays shuts the face, and limits the growth by assumption. A lack of deposition by the precursor alone, or a window's upper end, is therefore no sign that it's stable. In the other limit, if its carbon can also become graphite with no barrier, which may be too easy, the precursor alone first goes on depositing at 200 °C in rev-vdW-DF2. Only bare C atoms and chains become graphite, so any other fragments can jam the face, and delay that by over 100 K."}, {"member": "Ni(tmeda)Cl2", "note": "No temperature can be given in r²SCAN+rVV10. With shared crowding, 798 K. The precursor's carbon has no sink in the model's main runs, so any that stays shuts the face, and limits the growth by assumption. A lack of deposition by the precursor alone, or a window's upper end, is therefore no sign that it's stable. In the other limit, if its carbon can also become graphite with no barrier, which may be too easy, the precursor alone first goes on depositing at 500 °C in rev-vdW-DF2. Only bare C atoms and chains become graphite, so any other fragments can jam the face, and delay that by over 100 K. Each functional takes free Ni(tmeda)Cl2 at its own lowest spin, with 0 unpaired electrons in rev-vdW-DF2, but 2 in r²SCAN+rVV10 and 2 in RPBE. On the face they all began from rev-vdW-DF2's spin, so one that favours another may bind it too weakly, by up to several tenths of an eV.", "rev-vdW-DF2": 773.0, "optB88-vdW": 823.0, "RPBE": 623.0}, {"member": "NiCl2", "note": "For this halide the functionals may err downhill. rev-vdW-DF2's enthalpy of NiCl2(g) → Ni(s) + Cl2(g) at 25 °C is 0.29 eV, 63% under CCSD(T)'s 0.78 (which uses the metal's measured sublimation), and optB88-vdW's is near it. So their growth, above all by the precursor alone, may be false or begin too cold. In rev-vdW-DF2 NiCl2's dose is over 10,000 times its vapour pressure at 50 to 275 °C, so it would probably just condense there. The model doesn't let it, so any growth there may be false.", "rev-vdW-DF2": 598.0, "r²SCAN+rVV10": 923.0, "optB88-vdW": 623.0, "RPBE": 923.0}, {"member": "NiCp(NO)", "note": "With shared crowding, 823 K. With no Hubbard U, rev-vdW-DF2 forms NiO from its elements with a static energy of -1.50 eV, 40% less in size than r²SCAN+rVV10's -2.51, so it may miss an oxide. The precursor's carbon has no sink in the model's main runs, so any that stays shuts the face, and limits the growth by assumption. A lack of deposition by the precursor alone, or a window's upper end, is therefore no sign that it's stable. In the other limit, if its carbon can also become graphite with no barrier, which may be too easy, the precursor alone first goes on depositing at 300 °C in rev-vdW-DF2. Only bare C atoms and chains become graphite, so any other fragments can jam the face, and delay that by over 100 K.", "rev-vdW-DF2": 798.0, "r²SCAN+rVV10": 773.0, "optB88-vdW": 798.0, "RPBE": 673.0}, {"member": "NiCp2", "note": "No temperature can be given in rev-vdW-DF2, r²SCAN+rVV10, optB88-vdW and RPBE. The precursor's carbon has no sink in the model's main runs, so any that stays shuts the face, and limits the growth by assumption. A lack of deposition by the precursor alone, or a window's upper end, is therefore no sign that it's stable. In the other limit, if its carbon can also become graphite with no barrier, which may be too easy, the precursor alone first goes on depositing at 275 °C in rev-vdW-DF2. Only bare C atoms and chains become graphite, so any other fragments can jam the face, and delay that by over 100 K."}], "agreement": {"margin": 25.0, "all methods but RPBE": {"on_each_member's_sign": {"agree": 7, "disagree": 0}, "on_each_pair's_order": {"agree": 15, "disagree": 2, "too_close_to_tell": 4}}, "all methods": {"on_each_member's_sign": {"agree": 7, "disagree": 0}, "on_each_pair's_order": {"agree": 14, "disagree": 3, "too_close_to_tell": 4}}, "optB88-vdW against rev-vdW-DF2": {"on_each_member's_sign": {"agree": 7, "disagree": 0}, "on_each_pair's_order": {"agree": 17, "disagree": 0, "too_close_to_tell": 4}, "mean_difference": 3.57, "mean_absolute_difference_as_percent_of_the_mean_size": 2.9, "mean_absolute_difference_in_changes_between_members_as_percent_of_their_mean_size": 13.5}, "r²SCAN+rVV10 against rev-vdW-DF2": {"on_each_member's_sign": {"agree": 5, "disagree": 0}, "on_each_pair's_order": {"agree": 7, "disagree": 2, "too_close_to_tell": 1}, "mean_difference": 85.0, "mean_absolute_difference_as_percent_of_the_mean_size": 15.5, "mean_absolute_difference_in_changes_between_members_as_percent_of_their_mean_size": 62.0}, "RPBE against rev-vdW-DF2": {"on_each_member's_sign": {"agree": 4, "disagree": 0}, "on_each_pair's_order": {"agree": 3, "disagree": 2, "too_close_to_tell": 1}, "mean_difference": 6.25, "mean_absolute_difference_as_percent_of_the_mean_size": 24.8, "mean_absolute_difference_in_changes_between_members_as_percent_of_their_mean_size": 100.0}}}, {"quantity": "the lowest temperature at which one dose of the precursor by itself leaves a C atom a nm² in broken ligands, in K", "methods_and_checks": ["Our own mean-field simulations of thermal ALD on one face of the film, every 25 °C from 50 to 650 °C, with rate constants from plane-wave DFT: rev-vdW-DF2's structures and vibrations, and each functional's single points. Doses are 10 Pa of the precursor for 2 s and 100 Pa of each co-reactant for 10 s. optB88-vdW is close kin to rev-vdW-DF2, and RPBE has no dispersion, which can give a molecule a false barrier to landing. The model has only the film's own surface and buries free carbon only where a quantity says so, so it can miss the decomposition that ends a real window. It assumes that by-products never return, so that an uphill cycle can run, that a dose of Si or B limits itself, and that just one layer of a compound film can react in a cycle, and mixes freely. It also assumes that H and a co-reactant's own species don't crowd the precursor's, though in DFT's layers they do. Many windows rest on that, so a note gives rev-vdW-DF2's value with shared crowding where it differs. Each cycle has its own list of steps, whose choice can change a carbon-bearing precursor's growth hundreds of times, and decide whether there is any. A full layer can jam, since a step's products need their whole size in it, which can give a false lack of growth. Growth can be very sensitive to those sizes: making one residue 7% smaller cut one cycle's a hundredfold, and giving fragments that differ only in H their own sizes, in place of one, moved some onsets by over 200 K, in several functionals alike. Growth counts as the film's where it's near its composition, the precursor doesn't go on depositing with its residues, and no one foreign solid stays favoured, with over one atom a nm² of its foreign elements on the face, through all the doses (in unlimited growth, the precursor's) of the last cycle, or of most of the last ones where they swing. One usually is after some dose, so a real film may be impure. Growth doesn't count as self-limited where a longer dose of the precursor, or of a co-reactant with Al or Zn, was found to raise the deposit steeply, to several layers. All four functionals put every checked deposition from a halide, a carbonyl or RuO4 too far uphill, by about half of its enthalpy's mean size, so a lack of growth, or etching, may be false even where they agree. This model missed our pass mark against published processes (70% of each outcome right, and temperatures within 50 K, better than guessing their median and 75% in order). So did an earlier version, whose cases guided its changes. It ran at its own doses, on flat faces, and is fitted to no case, but wasn't built blind to any. Growth counted, self-limited or not, at any temperature that the paper tried, unless one foreign solid stayed favoured. The figures are rev-vdW-DF2's. Its new cases are too few for a pass. Of 6 processes that grew the metal, it grew it in 3, but all of those are just old cases with one more dose. In 6 that grew an oxide or a nitride, it grew no metal, but nothing else either. For 7 precursors, its temperatures of decomposition were a mean 219 K from the published ones (42% of the absolute temperature; +162 K with its sign), or 120 K (23%; +40 K) if their carbon can become graphite, against 85 K for guessing their median. Many of the published ones are only upper bounds, and one is disputed. On the old cases, which are no test of the changes, it grew the metal in 19 of the 24 that did (RPBE in 4, and rev-vdW-DF2 in 2 if every adsorbate crowds every other), and wrongly in 3 of the 11 that didn't. It was off by 78 K (16%; +58 K) in 18 lowest reported temperatures of growth, against 47 K for guessing, and by 267 K (50%; +255 K) in 8 of decomposition, or 126 K (24%; +37 K) with graphite, against 86 K. Temperatures outside 50 to 650 °C count as those ends, and without graphite 9 of the 15 precursors didn't decompose below 650 °C. Most of the processes that grew the metal burn the ligands of Ru, Rh or Ir, and none confirms the model's growth from a chloride, or of a silicide or an aluminide. The model also missed our pass mark on published processes for Co, Cu, Ni, Pt, W and four nitrides, with no silicide or aluminide among them. They were listed beforehand, but the model was then changed after runs on closely related cycles, and a few weren't calculated. In rev-vdW-DF2 it grew the metal in 13 of 15 that did (7 if every adsorbate crowds every other, and 4 in RPBE), though two of those were only a Cu precursor's own decomposition. The count stayed at 13 until more of nitrogen's steps were added, which made it 14, but that came after these results had been seen, so the gain is no test. It grew the metal in just 2 of 12 more that had been set aside as poorer tests. It grew a conducting nitride in 2 of 10 that did, and only from 450 °C. Of 28 that gave an oxide, another nitride or nothing, it wrongly grew the conductor in 11 (4 with that crowding), and nothing in 14. With O₂ or O₃ as the only co-reactant, all 12 processes of Co, Cu, Ni and W really gave oxides, but it gave the metal in 7. It was off by a mean 122 K (23% of the absolute temperature; +89 K with its sign) in 11 lowest reported temperatures of growth, most of all on the nitrides, against 79 K for guessing their median. In 11 temperatures of decomposition, many only bounds and none on Cu or Ni, it was off by 264 K (51%; +264 K), or 135 K (26%; +84 K) with graphite, against 66 K. Those figures count as 650 °C the 2 that didn't grow below that, and the 7 that didn't decompose (1 with graphite)."], "members": [{"member": "Ni(CH2CHCH2)2", "note": "Perhaps lower in rev-vdW-DF2, r²SCAN+rVV10 and optB88-vdW. The precursor's carbon has no sink in the model's main runs, so any that stays shuts the face, and limits the growth by assumption. A lack of deposition by the precursor alone, or a window's upper end, is therefore no sign that it's stable. In the other limit, if its carbon can also become graphite with no barrier, which may be too easy, the precursor alone first goes on depositing at 150 °C in rev-vdW-DF2. Only bare C atoms and chains become graphite, so any other fragments can jam the face, and delay that by over 100 K.", "rev-vdW-DF2": 323.0, "r²SCAN+rVV10": 323.0, "optB88-vdW": 323.0, "RPBE": 923.0}, {"member": "Ni(CH2CHCH2)Cp", "note": "None up to 923 K in RPBE. Perhaps lower in rev-vdW-DF2, r²SCAN+rVV10 and optB88-vdW. The precursor's carbon has no sink in the model's main runs, so any that stays shuts the face, and limits the growth by assumption. A lack of deposition by the precursor alone, or a window's upper end, is therefore no sign that it's stable. In the other limit, if its carbon can also become graphite with no barrier, which may be too easy, the precursor alone first goes on depositing at 300 °C in rev-vdW-DF2. Only bare C atoms and chains become graphite, so any other fragments can jam the face, and delay that by over 100 K.", "rev-vdW-DF2": 323.0, "r²SCAN+rVV10": 323.0, "optB88-vdW": 323.0}, {"member": "Ni(CO)4", "note": "None up to 923 K in rev-vdW-DF2, r²SCAN+rVV10, optB88-vdW and RPBE. With no Hubbard U, rev-vdW-DF2 forms NiO from its elements with a static energy of -1.50 eV, 40% less in size than r²SCAN+rVV10's -2.51, so it may miss an oxide. The precursor's carbon has no sink in the model's main runs, so any that stays shuts the face, and limits the growth by assumption. A lack of deposition by the precursor alone, or a window's upper end, is therefore no sign that it's stable. In the other limit, if its carbon can also become graphite with no barrier, which may be too easy, the precursor alone first goes on depositing at 75 °C in rev-vdW-DF2. Only bare C atoms and chains become graphite, so any other fragments can jam the face, and delay that by over 100 K."}, {"member": "Ni(EtCp)2", "note": "None up to 923 K in RPBE. Perhaps lower in rev-vdW-DF2, r²SCAN+rVV10 and optB88-vdW. The precursor's carbon has no sink in the model's main runs, so any that stays shuts the face, and limits the growth by assumption. A lack of deposition by the precursor alone, or a window's upper end, is therefore no sign that it's stable. In the other limit, if its carbon can also become graphite with no barrier, which may be too easy, the precursor alone first goes on depositing at 350 °C in rev-vdW-DF2. Only bare C atoms and chains become graphite, so any other fragments can jam the face, and delay that by over 100 K.", "rev-vdW-DF2": 323.0, "r²SCAN+rVV10": 323.0, "optB88-vdW": 323.0}, {"member": "Ni(Me-amd)2", "note": "None up to 923 K in RPBE. Perhaps lower in rev-vdW-DF2, r²SCAN+rVV10 and optB88-vdW. The precursor's carbon has no sink in the model's main runs, so any that stays shuts the face, and limits the growth by assumption. A lack of deposition by the precursor alone, or a window's upper end, is therefore no sign that it's stable. In the other limit, if its carbon can also become graphite with no barrier, which may be too easy, the precursor alone first goes on depositing at 300 °C in rev-vdW-DF2. Only bare C atoms and chains become graphite, so any other fragments can jam the face, and delay that by over 100 K.", "rev-vdW-DF2": 323.0, "r²SCAN+rVV10": 323.0, "optB88-vdW": 323.0}, {"member": "Ni(acac)2", "note": "None up to 923 K in RPBE. Perhaps lower in rev-vdW-DF2, r²SCAN+rVV10 and optB88-vdW. With no Hubbard U, rev-vdW-DF2 forms NiO from its elements with a static energy of -1.50 eV, 40% less in size than r²SCAN+rVV10's -2.51, so it may miss an oxide. The precursor's carbon has no sink in the model's main runs, so any that stays shuts the face, and limits the growth by assumption. A lack of deposition by the precursor alone, or a window's upper end, is therefore no sign that it's stable. In the other limit, if its carbon can also become graphite with no barrier, which may be too easy, the precursor alone first goes on depositing at 225 °C in rev-vdW-DF2. Only bare C atoms and chains become graphite, so any other fragments can jam the face, and delay that by over 100 K.", "rev-vdW-DF2": 323.0, "r²SCAN+rVV10": 323.0, "optB88-vdW": 323.0}, {"member": "Ni(dmap)2", "note": "None up to 923 K in RPBE. Perhaps lower in rev-vdW-DF2, r²SCAN+rVV10 and optB88-vdW. With no Hubbard U, rev-vdW-DF2 forms NiO from its elements with a static energy of -1.50 eV, 40% less in size than r²SCAN+rVV10's -2.51, so it may miss an oxide. The precursor's carbon has no sink in the model's main runs, so any that stays shuts the face, and limits the growth by assumption. A lack of deposition by the precursor alone, or a window's upper end, is therefore no sign that it's stable. In the other limit, if its carbon can also become graphite with no barrier, which may be too easy, the precursor alone first goes on depositing at 150 °C in rev-vdW-DF2. Only bare C atoms and chains become graphite, so any other fragments can jam the face, and delay that by over 100 K.", "rev-vdW-DF2": 323.0, "r²SCAN+rVV10": 323.0, "optB88-vdW": 323.0}, {"member": "Ni(iPr-dad)2", "note": "None up to 923 K in RPBE. Perhaps lower in rev-vdW-DF2, r²SCAN+rVV10 and optB88-vdW. The precursor's carbon has no sink in the model's main runs, so any that stays shuts the face, and limits the growth by assumption. A lack of deposition by the precursor alone, or a window's upper end, is therefore no sign that it's stable. In the other limit, if its carbon can also become graphite with no barrier, which may be too easy, the precursor alone first goes on depositing at 200 °C in rev-vdW-DF2. Only bare C atoms and chains become graphite, so any other fragments can jam the face, and delay that by over 100 K.", "rev-vdW-DF2": 323.0, "r²SCAN+rVV10": 323.0, "optB88-vdW": 323.0}, {"member": "Ni(tmeda)Cl2", "note": "With shared crowding, 723 K. The precursor's carbon has no sink in the model's main runs, so any that stays shuts the face, and limits the growth by assumption. A lack of deposition by the precursor alone, or a window's upper end, is therefore no sign that it's stable. In the other limit, if its carbon can also become graphite with no barrier, which may be too easy, the precursor alone first goes on depositing at 500 °C in rev-vdW-DF2. Only bare C atoms and chains become graphite, so any other fragments can jam the face, and delay that by over 100 K. Each functional takes free Ni(tmeda)Cl2 at its own lowest spin, with 0 unpaired electrons in rev-vdW-DF2, but 2 in r²SCAN+rVV10 and 2 in RPBE. On the face they all began from rev-vdW-DF2's spin, so one that favours another may bind it too weakly, by up to several tenths of an eV.", "rev-vdW-DF2": 698.0, "r²SCAN+rVV10": 773.0, "optB88-vdW": 748.0, "RPBE": 423.0}, {"member": "NiCp(NO)", "note": "Perhaps lower in rev-vdW-DF2, r²SCAN+rVV10 and optB88-vdW. With no Hubbard U, rev-vdW-DF2 forms NiO from its elements with a static energy of -1.50 eV, 40% less in size than r²SCAN+rVV10's -2.51, so it may miss an oxide. The precursor's carbon has no sink in the model's main runs, so any that stays shuts the face, and limits the growth by assumption. A lack of deposition by the precursor alone, or a window's upper end, is therefore no sign that it's stable. In the other limit, if its carbon can also become graphite with no barrier, which may be too easy, the precursor alone first goes on depositing at 300 °C in rev-vdW-DF2. Only bare C atoms and chains become graphite, so any other fragments can jam the face, and delay that by over 100 K.", "rev-vdW-DF2": 323.0, "r²SCAN+rVV10": 323.0, "optB88-vdW": 323.0, "RPBE": 448.0}, {"member": "NiCp2", "note": "None up to 923 K in RPBE. Perhaps lower in rev-vdW-DF2, r²SCAN+rVV10 and optB88-vdW. With shared crowding, 348 K. The precursor's carbon has no sink in the model's main runs, so any that stays shuts the face, and limits the growth by assumption. A lack of deposition by the precursor alone, or a window's upper end, is therefore no sign that it's stable. In the other limit, if its carbon can also become graphite with no barrier, which may be too easy, the precursor alone first goes on depositing at 275 °C in rev-vdW-DF2. Only bare C atoms and chains become graphite, so any other fragments can jam the face, and delay that by over 100 K.", "rev-vdW-DF2": 323.0, "r²SCAN+rVV10": 323.0, "optB88-vdW": 323.0}], "agreement": {"margin": 25.0, "all methods but RPBE": {"on_each_member's_sign": {"agree": 10, "disagree": 0}, "on_each_pair's_order": {"agree": 9, "disagree": 0, "too_close_to_tell": 36}}, "all methods": {"on_each_member's_sign": {"agree": 10, "disagree": 0}, "on_each_pair's_order": {"agree": 7, "disagree": 1, "too_close_to_tell": 37}}, "r²SCAN+rVV10 against rev-vdW-DF2": {"on_each_member's_sign": {"agree": 10, "disagree": 0}, "on_each_pair's_order": {"agree": 9, "disagree": 0, "too_close_to_tell": 36}, "mean_difference": 7.5, "mean_absolute_difference_as_percent_of_the_mean_size": 2.1, "mean_absolute_difference_in_changes_between_members_as_percent_of_their_mean_size": 20.0}, "optB88-vdW against rev-vdW-DF2": {"on_each_member's_sign": {"agree": 10, "disagree": 0}, "on_each_pair's_order": {"agree": 9, "disagree": 0, "too_close_to_tell": 36}, "mean_difference": 5.0, "mean_absolute_difference_as_percent_of_the_mean_size": 1.4, "mean_absolute_difference_in_changes_between_members_as_percent_of_their_mean_size": 13.3}, "RPBE against rev-vdW-DF2": {"on_each_member's_sign": {"agree": 3, "disagree": 0}, "on_each_pair's_order": {"agree": 0, "disagree": 1, "too_close_to_tell": 2}, "mean_difference": 150.0, "mean_absolute_difference_as_percent_of_the_mean_size": 74.4, "mean_absolute_difference_in_changes_between_members_as_percent_of_their_mean_size": 233.3}}}, {"quantity": "the lowest temperature at which the precursor by itself goes on depositing if its carbon can also become graphite with no barrier, in K", "methods_and_checks": ["Our own mean-field simulations of thermal ALD on one face of the film, every 25 °C from 50 to 650 °C, with rate constants from plane-wave DFT: rev-vdW-DF2's structures and vibrations, and each functional's single points. Doses are 10 Pa of the precursor for 2 s and 100 Pa of each co-reactant for 10 s. optB88-vdW is close kin to rev-vdW-DF2, and RPBE has no dispersion, which can give a molecule a false barrier to landing. The model has only the film's own surface and buries free carbon only where a quantity says so, so it can miss the decomposition that ends a real window. It assumes that by-products never return, so that an uphill cycle can run, that a dose of Si or B limits itself, and that just one layer of a compound film can react in a cycle, and mixes freely. It also assumes that H and a co-reactant's own species don't crowd the precursor's, though in DFT's layers they do. Many windows rest on that, so a note gives rev-vdW-DF2's value with shared crowding where it differs. Each cycle has its own list of steps, whose choice can change a carbon-bearing precursor's growth hundreds of times, and decide whether there is any. A full layer can jam, since a step's products need their whole size in it, which can give a false lack of growth. Growth can be very sensitive to those sizes: making one residue 7% smaller cut one cycle's a hundredfold, and giving fragments that differ only in H their own sizes, in place of one, moved some onsets by over 200 K, in several functionals alike. Growth counts as the film's where it's near its composition, the precursor doesn't go on depositing with its residues, and no one foreign solid stays favoured, with over one atom a nm² of its foreign elements on the face, through all the doses (in unlimited growth, the precursor's) of the last cycle, or of most of the last ones where they swing. One usually is after some dose, so a real film may be impure. Growth doesn't count as self-limited where a longer dose of the precursor, or of a co-reactant with Al or Zn, was found to raise the deposit steeply, to several layers. All four functionals put every checked deposition from a halide, a carbonyl or RuO4 too far uphill, by about half of its enthalpy's mean size, so a lack of growth, or etching, may be false even where they agree. This model missed our pass mark against published processes (70% of each outcome right, and temperatures within 50 K, better than guessing their median and 75% in order). So did an earlier version, whose cases guided its changes. It ran at its own doses, on flat faces, and is fitted to no case, but wasn't built blind to any. Growth counted, self-limited or not, at any temperature that the paper tried, unless one foreign solid stayed favoured. The figures are rev-vdW-DF2's. Its new cases are too few for a pass. Of 6 processes that grew the metal, it grew it in 3, but all of those are just old cases with one more dose. In 6 that grew an oxide or a nitride, it grew no metal, but nothing else either. For 7 precursors, its temperatures of decomposition were a mean 219 K from the published ones (42% of the absolute temperature; +162 K with its sign), or 120 K (23%; +40 K) if their carbon can become graphite, against 85 K for guessing their median. Many of the published ones are only upper bounds, and one is disputed. On the old cases, which are no test of the changes, it grew the metal in 19 of the 24 that did (RPBE in 4, and rev-vdW-DF2 in 2 if every adsorbate crowds every other), and wrongly in 3 of the 11 that didn't. It was off by 78 K (16%; +58 K) in 18 lowest reported temperatures of growth, against 47 K for guessing, and by 267 K (50%; +255 K) in 8 of decomposition, or 126 K (24%; +37 K) with graphite, against 86 K. Temperatures outside 50 to 650 °C count as those ends, and without graphite 9 of the 15 precursors didn't decompose below 650 °C. Most of the processes that grew the metal burn the ligands of Ru, Rh or Ir, and none confirms the model's growth from a chloride, or of a silicide or an aluminide. The model also missed our pass mark on published processes for Co, Cu, Ni, Pt, W and four nitrides, with no silicide or aluminide among them. They were listed beforehand, but the model was then changed after runs on closely related cycles, and a few weren't calculated. In rev-vdW-DF2 it grew the metal in 13 of 15 that did (7 if every adsorbate crowds every other, and 4 in RPBE), though two of those were only a Cu precursor's own decomposition. The count stayed at 13 until more of nitrogen's steps were added, which made it 14, but that came after these results had been seen, so the gain is no test. It grew the metal in just 2 of 12 more that had been set aside as poorer tests. It grew a conducting nitride in 2 of 10 that did, and only from 450 °C. Of 28 that gave an oxide, another nitride or nothing, it wrongly grew the conductor in 11 (4 with that crowding), and nothing in 14. With O₂ or O₃ as the only co-reactant, all 12 processes of Co, Cu, Ni and W really gave oxides, but it gave the metal in 7. It was off by a mean 122 K (23% of the absolute temperature; +89 K with its sign) in 11 lowest reported temperatures of growth, most of all on the nitrides, against 79 K for guessing their median. In 11 temperatures of decomposition, many only bounds and none on Cu or Ni, it was off by 264 K (51%; +264 K), or 135 K (26%; +84 K) with graphite, against 66 K. Those figures count as 650 °C the 2 that didn't grow below that, and the 7 that didn't decompose (1 with graphite)."], "members": [{"member": "Ni(CH2CHCH2)2", "note": "With shared crowding, 448 K. The precursor's carbon has no sink in the model's main runs, so any that stays shuts the face, and limits the growth by assumption. A lack of deposition by the precursor alone, or a window's upper end, is therefore no sign that it's stable. In the other limit, if its carbon can also become graphite with no barrier, which may be too easy, the precursor alone first goes on depositing at 150 °C in rev-vdW-DF2. Only bare C atoms and chains become graphite, so any other fragments can jam the face, and delay that by over 100 K.", "rev-vdW-DF2": 423.0, "r²SCAN+rVV10": 423.0, "optB88-vdW": 423.0, "RPBE": 848.0}, {"member": "Ni(CH2CHCH2)Cp", "note": "No temperature can be given in RPBE. With shared crowding, 598 K. The precursor's carbon has no sink in the model's main runs, so any that stays shuts the face, and limits the growth by assumption. A lack of deposition by the precursor alone, or a window's upper end, is therefore no sign that it's stable. In the other limit, if its carbon can also become graphite with no barrier, which may be too easy, the precursor alone first goes on depositing at 300 °C in rev-vdW-DF2. Only bare C atoms and chains become graphite, so any other fragments can jam the face, and delay that by over 100 K.", "rev-vdW-DF2": 573.0, "r²SCAN+rVV10": 523.0, "optB88-vdW": 573.0}, {"member": "Ni(CO)4", "note": "Perhaps lower in RPBE. With no Hubbard U, rev-vdW-DF2 forms NiO from its elements with a static energy of -1.50 eV, 40% less in size than r²SCAN+rVV10's -2.51, so it may miss an oxide. The precursor's carbon has no sink in the model's main runs, so any that stays shuts the face, and limits the growth by assumption. A lack of deposition by the precursor alone, or a window's upper end, is therefore no sign that it's stable. In the other limit, if its carbon can also become graphite with no barrier, which may be too easy, the precursor alone first goes on depositing at 75 °C in rev-vdW-DF2. Only bare C atoms and chains become graphite, so any other fragments can jam the face, and delay that by over 100 K.", "rev-vdW-DF2": 348.0, "r²SCAN+rVV10": 348.0, "optB88-vdW": 348.0, "RPBE": 323.0}, {"member": "Ni(EtCp)2", "note": "No temperature can be given in RPBE. The precursor's carbon has no sink in the model's main runs, so any that stays shuts the face, and limits the growth by assumption. A lack of deposition by the precursor alone, or a window's upper end, is therefore no sign that it's stable. In the other limit, if its carbon can also become graphite with no barrier, which may be too easy, the precursor alone first goes on depositing at 350 °C in rev-vdW-DF2. Only bare C atoms and chains become graphite, so any other fragments can jam the face, and delay that by over 100 K.", "rev-vdW-DF2": 623.0, "r²SCAN+rVV10": 598.0, "optB88-vdW": 623.0}, {"member": "Ni(Me-amd)2", "note": "No temperature can be given in RPBE. The precursor's carbon has no sink in the model's main runs, so any that stays shuts the face, and limits the growth by assumption. A lack of deposition by the precursor alone, or a window's upper end, is therefore no sign that it's stable. In the other limit, if its carbon can also become graphite with no barrier, which may be too easy, the precursor alone first goes on depositing at 300 °C in rev-vdW-DF2. Only bare C atoms and chains become graphite, so any other fragments can jam the face, and delay that by over 100 K.", "rev-vdW-DF2": 573.0, "r²SCAN+rVV10": 573.0, "optB88-vdW": 573.0}, {"member": "Ni(acac)2", "note": "No temperature can be given in RPBE. With no Hubbard U, rev-vdW-DF2 forms NiO from its elements with a static energy of -1.50 eV, 40% less in size than r²SCAN+rVV10's -2.51, so it may miss an oxide. The precursor's carbon has no sink in the model's main runs, so any that stays shuts the face, and limits the growth by assumption. A lack of deposition by the precursor alone, or a window's upper end, is therefore no sign that it's stable. In the other limit, if its carbon can also become graphite with no barrier, which may be too easy, the precursor alone first goes on depositing at 225 °C in rev-vdW-DF2. Only bare C atoms and chains become graphite, so any other fragments can jam the face, and delay that by over 100 K.", "rev-vdW-DF2": 498.0, "r²SCAN+rVV10": 473.0, "optB88-vdW": 473.0}, {"member": "Ni(dmap)2", "note": "No temperature can be given in RPBE. With shared crowding, 448 K. With no Hubbard U, rev-vdW-DF2 forms NiO from its elements with a static energy of -1.50 eV, 40% less in size than r²SCAN+rVV10's -2.51, so it may miss an oxide. The precursor's carbon has no sink in the model's main runs, so any that stays shuts the face, and limits the growth by assumption. A lack of deposition by the precursor alone, or a window's upper end, is therefore no sign that it's stable. In the other limit, if its carbon can also become graphite with no barrier, which may be too easy, the precursor alone first goes on depositing at 150 °C in rev-vdW-DF2. Only bare C atoms and chains become graphite, so any other fragments can jam the face, and delay that by over 100 K.", "rev-vdW-DF2": 423.0, "r²SCAN+rVV10": 448.0, "optB88-vdW": 423.0}, {"member": "Ni(iPr-dad)2", "note": "No temperature can be given in RPBE. With shared crowding, 498 K. The precursor's carbon has no sink in the model's main runs, so any that stays shuts the face, and limits the growth by assumption. A lack of deposition by the precursor alone, or a window's upper end, is therefore no sign that it's stable. In the other limit, if its carbon can also become graphite with no barrier, which may be too easy, the precursor alone first goes on depositing at 200 °C in rev-vdW-DF2. Only bare C atoms and chains become graphite, so any other fragments can jam the face, and delay that by over 100 K.", "rev-vdW-DF2": 473.0, "r²SCAN+rVV10": 498.0, "optB88-vdW": 498.0}, {"member": "Ni(tmeda)Cl2", "note": "With shared crowding, 798 K. The precursor's carbon has no sink in the model's main runs, so any that stays shuts the face, and limits the growth by assumption. A lack of deposition by the precursor alone, or a window's upper end, is therefore no sign that it's stable. In the other limit, if its carbon can also become graphite with no barrier, which may be too easy, the precursor alone first goes on depositing at 500 °C in rev-vdW-DF2. Only bare C atoms and chains become graphite, so any other fragments can jam the face, and delay that by over 100 K. Each functional takes free Ni(tmeda)Cl2 at its own lowest spin, with 0 unpaired electrons in rev-vdW-DF2, but 2 in r²SCAN+rVV10 and 2 in RPBE. On the face they all began from rev-vdW-DF2's spin, so one that favours another may bind it too weakly, by up to several tenths of an eV.", "rev-vdW-DF2": 773.0, "r²SCAN+rVV10": 898.0, "optB88-vdW": 773.0, "RPBE": 598.0}, {"member": "NiCp(NO)", "note": "With shared crowding, 598 K. With no Hubbard U, rev-vdW-DF2 forms NiO from its elements with a static energy of -1.50 eV, 40% less in size than r²SCAN+rVV10's -2.51, so it may miss an oxide. The precursor's carbon has no sink in the model's main runs, so any that stays shuts the face, and limits the growth by assumption. A lack of deposition by the precursor alone, or a window's upper end, is therefore no sign that it's stable. In the other limit, if its carbon can also become graphite with no barrier, which may be too easy, the precursor alone first goes on depositing at 300 °C in rev-vdW-DF2. Only bare C atoms and chains become graphite, so any other fragments can jam the face, and delay that by over 100 K.", "rev-vdW-DF2": 573.0, "r²SCAN+rVV10": 548.0, "optB88-vdW": 598.0, "RPBE": 573.0}, {"member": "NiCp2", "note": "No temperature can be given in RPBE. With shared crowding, 573 K. The precursor's carbon has no sink in the model's main runs, so any that stays shuts the face, and limits the growth by assumption. A lack of deposition by the precursor alone, or a window's upper end, is therefore no sign that it's stable. In the other limit, if its carbon can also become graphite with no barrier, which may be too easy, the precursor alone first goes on depositing at 275 °C in rev-vdW-DF2. Only bare C atoms and chains become graphite, so any other fragments can jam the face, and delay that by over 100 K.", "rev-vdW-DF2": 548.0, "r²SCAN+rVV10": 523.0, "optB88-vdW": 548.0}], "agreement": {"margin": 25.0, "all methods but RPBE": {"on_each_member's_sign": {"agree": 11, "disagree": 0}, "on_each_pair's_order": {"agree": 42, "disagree": 0, "too_close_to_tell": 13}}, "all methods": {"on_each_member's_sign": {"agree": 11, "disagree": 0}, "on_each_pair's_order": {"agree": 39, "disagree": 2, "too_close_to_tell": 14}}, "r²SCAN+rVV10 against rev-vdW-DF2": {"on_each_member's_sign": {"agree": 11, "disagree": 0}, "on_each_pair's_order": {"agree": 43, "disagree": 0, "too_close_to_tell": 12}, "mean_difference": 2.27, "mean_absolute_difference_as_percent_of_the_mean_size": 5.6, "mean_absolute_difference_in_changes_between_members_as_percent_of_their_mean_size": 35.6}, "optB88-vdW against rev-vdW-DF2": {"on_each_member's_sign": {"agree": 11, "disagree": 0}, "on_each_pair's_order": {"agree": 46, "disagree": 0, "too_close_to_tell": 9}, "mean_difference": 2.27, "mean_absolute_difference_as_percent_of_the_mean_size": 1.3, "mean_absolute_difference_in_changes_between_members_as_percent_of_their_mean_size": 9.6}, "RPBE against rev-vdW-DF2": {"on_each_member's_sign": {"agree": 4, "disagree": 0}, "on_each_pair's_order": {"agree": 3, "disagree": 2, "too_close_to_tell": 1}, "mean_difference": 56.2, "mean_absolute_difference_as_percent_of_the_mean_size": 29.5, "mean_absolute_difference_in_changes_between_members_as_percent_of_their_mean_size": 128.1}}}, {"quantity": "the width of the film's window of self-limited growth up to 400 °C, in K (25 for each temperature in it)", "methods_and_checks": ["Our own mean-field simulations of thermal ALD on one face of the film, every 25 °C from 50 to 650 °C, with rate constants from plane-wave DFT: rev-vdW-DF2's structures and vibrations, and each functional's single points. Doses are 10 Pa of the precursor for 2 s and 100 Pa of each co-reactant for 10 s. optB88-vdW is close kin to rev-vdW-DF2, and RPBE has no dispersion, which can give a molecule a false barrier to landing. The model has only the film's own surface and buries free carbon only where a quantity says so, so it can miss the decomposition that ends a real window. It assumes that by-products never return, so that an uphill cycle can run, that a dose of Si or B limits itself, and that just one layer of a compound film can react in a cycle, and mixes freely. It also assumes that H and a co-reactant's own species don't crowd the precursor's, though in DFT's layers they do. Many windows rest on that, so a note gives rev-vdW-DF2's value with shared crowding where it differs. Each cycle has its own list of steps, whose choice can change a carbon-bearing precursor's growth hundreds of times, and decide whether there is any. A full layer can jam, since a step's products need their whole size in it, which can give a false lack of growth. Growth can be very sensitive to those sizes: making one residue 7% smaller cut one cycle's a hundredfold, and giving fragments that differ only in H their own sizes, in place of one, moved some onsets by over 200 K, in several functionals alike. Growth counts as the film's where it's near its composition, the precursor doesn't go on depositing with its residues, and no one foreign solid stays favoured, with over one atom a nm² of its foreign elements on the face, through all the doses (in unlimited growth, the precursor's) of the last cycle, or of most of the last ones where they swing. One usually is after some dose, so a real film may be impure. Growth doesn't count as self-limited where a longer dose of the precursor, or of a co-reactant with Al or Zn, was found to raise the deposit steeply, to several layers. All four functionals put every checked deposition from a halide, a carbonyl or RuO4 too far uphill, by about half of its enthalpy's mean size, so a lack of growth, or etching, may be false even where they agree. This model missed our pass mark against published processes (70% of each outcome right, and temperatures within 50 K, better than guessing their median and 75% in order). So did an earlier version, whose cases guided its changes. It ran at its own doses, on flat faces, and is fitted to no case, but wasn't built blind to any. Growth counted, self-limited or not, at any temperature that the paper tried, unless one foreign solid stayed favoured. The figures are rev-vdW-DF2's. Its new cases are too few for a pass. Of 6 processes that grew the metal, it grew it in 3, but all of those are just old cases with one more dose. In 6 that grew an oxide or a nitride, it grew no metal, but nothing else either. For 7 precursors, its temperatures of decomposition were a mean 219 K from the published ones (42% of the absolute temperature; +162 K with its sign), or 120 K (23%; +40 K) if their carbon can become graphite, against 85 K for guessing their median. Many of the published ones are only upper bounds, and one is disputed. On the old cases, which are no test of the changes, it grew the metal in 19 of the 24 that did (RPBE in 4, and rev-vdW-DF2 in 2 if every adsorbate crowds every other), and wrongly in 3 of the 11 that didn't. It was off by 78 K (16%; +58 K) in 18 lowest reported temperatures of growth, against 47 K for guessing, and by 267 K (50%; +255 K) in 8 of decomposition, or 126 K (24%; +37 K) with graphite, against 86 K. Temperatures outside 50 to 650 °C count as those ends, and without graphite 9 of the 15 precursors didn't decompose below 650 °C. Most of the processes that grew the metal burn the ligands of Ru, Rh or Ir, and none confirms the model's growth from a chloride, or of a silicide or an aluminide. The model also missed our pass mark on published processes for Co, Cu, Ni, Pt, W and four nitrides, with no silicide or aluminide among them. They were listed beforehand, but the model was then changed after runs on closely related cycles, and a few weren't calculated. In rev-vdW-DF2 it grew the metal in 13 of 15 that did (7 if every adsorbate crowds every other, and 4 in RPBE), though two of those were only a Cu precursor's own decomposition. The count stayed at 13 until more of nitrogen's steps were added, which made it 14, but that came after these results had been seen, so the gain is no test. It grew the metal in just 2 of 12 more that had been set aside as poorer tests. It grew a conducting nitride in 2 of 10 that did, and only from 450 °C. Of 28 that gave an oxide, another nitride or nothing, it wrongly grew the conductor in 11 (4 with that crowding), and nothing in 14. With O₂ or O₃ as the only co-reactant, all 12 processes of Co, Cu, Ni and W really gave oxides, but it gave the metal in 7. It was off by a mean 122 K (23% of the absolute temperature; +89 K with its sign) in 11 lowest reported temperatures of growth, most of all on the nitrides, against 79 K for guessing their median. In 11 temperatures of decomposition, many only bounds and none on Cu or Ni, it was off by 264 K (51%; +264 K), or 135 K (26%; +84 K) with graphite, against 66 K. Those figures count as 650 °C the 2 that didn't grow below that, and the 7 that didn't decompose (1 with graphite)."], "members": [{"member": "Ni(CH2CHCH2)2", "note": "The precursor's carbon has no sink in the model's main runs, so any that stays shuts the face, and limits the growth by assumption. A lack of deposition by the precursor alone, or a window's upper end, is therefore no sign that it's stable. In the other limit, if its carbon can also become graphite with no barrier, which may be too easy, the precursor alone first goes on depositing at 150 °C in rev-vdW-DF2. Only bare C atoms and chains become graphite, so any other fragments can jam the face, and delay that by over 100 K.", "rev-vdW-DF2": 0.0, "r²SCAN+rVV10": 0.0, "optB88-vdW": 0.0, "RPBE": 0.0}, {"member": "Ni(CH2CHCH2)Cp", "note": "The precursor's carbon has no sink in the model's main runs, so any that stays shuts the face, and limits the growth by assumption. A lack of deposition by the precursor alone, or a window's upper end, is therefore no sign that it's stable. In the other limit, if its carbon can also become graphite with no barrier, which may be too easy, the precursor alone first goes on depositing at 300 °C in rev-vdW-DF2. Only bare C atoms and chains become graphite, so any other fragments can jam the face, and delay that by over 100 K.", "rev-vdW-DF2": 0.0, "r²SCAN+rVV10": 0.0, "optB88-vdW": 0.0, "RPBE": 0.0}, {"member": "Ni(CO)4", "note": "With no Hubbard U, rev-vdW-DF2 forms NiO from its elements with a static energy of -1.50 eV, 40% less in size than r²SCAN+rVV10's -2.51, so it may miss an oxide. The precursor's carbon has no sink in the model's main runs, so any that stays shuts the face, and limits the growth by assumption. A lack of deposition by the precursor alone, or a window's upper end, is therefore no sign that it's stable. In the other limit, if its carbon can also become graphite with no barrier, which may be too easy, the precursor alone first goes on depositing at 75 °C in rev-vdW-DF2. Only bare C atoms and chains become graphite, so any other fragments can jam the face, and delay that by over 100 K.", "rev-vdW-DF2": 0.0, "r²SCAN+rVV10": 0.0, "optB88-vdW": 0.0, "RPBE": 0.0}, {"member": "Ni(EtCp)2", "note": "The precursor's carbon has no sink in the model's main runs, so any that stays shuts the face, and limits the growth by assumption. A lack of deposition by the precursor alone, or a window's upper end, is therefore no sign that it's stable. In the other limit, if its carbon can also become graphite with no barrier, which may be too easy, the precursor alone first goes on depositing at 350 °C in rev-vdW-DF2. Only bare C atoms and chains become graphite, so any other fragments can jam the face, and delay that by over 100 K.", "rev-vdW-DF2": 0.0, "r²SCAN+rVV10": 0.0, "optB88-vdW": 0.0, "RPBE": 0.0}, {"member": "Ni(Me-amd)2", "note": "The precursor's carbon has no sink in the model's main runs, so any that stays shuts the face, and limits the growth by assumption. A lack of deposition by the precursor alone, or a window's upper end, is therefore no sign that it's stable. In the other limit, if its carbon can also become graphite with no barrier, which may be too easy, the precursor alone first goes on depositing at 300 °C in rev-vdW-DF2. Only bare C atoms and chains become graphite, so any other fragments can jam the face, and delay that by over 100 K.", "rev-vdW-DF2": 0.0, "r²SCAN+rVV10": 0.0, "optB88-vdW": 0.0, "RPBE": 0.0}, {"member": "Ni(acac)2", "note": "With no Hubbard U, rev-vdW-DF2 forms NiO from its elements with a static energy of -1.50 eV, 40% less in size than r²SCAN+rVV10's -2.51, so it may miss an oxide. The precursor's carbon has no sink in the model's main runs, so any that stays shuts the face, and limits the growth by assumption. A lack of deposition by the precursor alone, or a window's upper end, is therefore no sign that it's stable. In the other limit, if its carbon can also become graphite with no barrier, which may be too easy, the precursor alone first goes on depositing at 225 °C in rev-vdW-DF2. Only bare C atoms and chains become graphite, so any other fragments can jam the face, and delay that by over 100 K.", "rev-vdW-DF2": 0.0, "r²SCAN+rVV10": 0.0, "optB88-vdW": 0.0, "RPBE": 0.0}, {"member": "Ni(dmap)2", "note": "With no Hubbard U, rev-vdW-DF2 forms NiO from its elements with a static energy of -1.50 eV, 40% less in size than r²SCAN+rVV10's -2.51, so it may miss an oxide. The precursor's carbon has no sink in the model's main runs, so any that stays shuts the face, and limits the growth by assumption. A lack of deposition by the precursor alone, or a window's upper end, is therefore no sign that it's stable. In the other limit, if its carbon can also become graphite with no barrier, which may be too easy, the precursor alone first goes on depositing at 150 °C in rev-vdW-DF2. Only bare C atoms and chains become graphite, so any other fragments can jam the face, and delay that by over 100 K.", "rev-vdW-DF2": 0.0, "r²SCAN+rVV10": 0.0, "optB88-vdW": 0.0, "RPBE": 0.0}, {"member": "Ni(iPr-dad)2", "note": "The precursor's carbon has no sink in the model's main runs, so any that stays shuts the face, and limits the growth by assumption. A lack of deposition by the precursor alone, or a window's upper end, is therefore no sign that it's stable. In the other limit, if its carbon can also become graphite with no barrier, which may be too easy, the precursor alone first goes on depositing at 200 °C in rev-vdW-DF2. Only bare C atoms and chains become graphite, so any other fragments can jam the face, and delay that by over 100 K.", "rev-vdW-DF2": 0.0, "r²SCAN+rVV10": 0.0, "optB88-vdW": 0.0, "RPBE": 0.0}, {"member": "Ni(tmeda)Cl2", "note": "The precursor's carbon has no sink in the model's main runs, so any that stays shuts the face, and limits the growth by assumption. A lack of deposition by the precursor alone, or a window's upper end, is therefore no sign that it's stable. In the other limit, if its carbon can also become graphite with no barrier, which may be too easy, the precursor alone first goes on depositing at 500 °C in rev-vdW-DF2. Only bare C atoms and chains become graphite, so any other fragments can jam the face, and delay that by over 100 K. Each functional takes free Ni(tmeda)Cl2 at its own lowest spin, with 0 unpaired electrons in rev-vdW-DF2, but 2 in r²SCAN+rVV10 and 2 in RPBE. On the face they all began from rev-vdW-DF2's spin, so one that favours another may bind it too weakly, by up to several tenths of an eV.", "rev-vdW-DF2": 0.0, "r²SCAN+rVV10": 0.0, "optB88-vdW": 0.0, "RPBE": 0.0}, {"member": "NiCl2", "note": "For this halide the functionals may err downhill. rev-vdW-DF2's enthalpy of NiCl2(g) → Ni(s) + Cl2(g) at 25 °C is 0.29 eV, 63% under CCSD(T)'s 0.78 (which uses the metal's measured sublimation), and optB88-vdW's is near it. So their growth, above all by the precursor alone, may be false or begin too cold. In rev-vdW-DF2 NiCl2's dose is over 10,000 times its vapour pressure at 50 to 275 °C, so it would probably just condense there. The model doesn't let it, so any growth there may be false. ", "rev-vdW-DF2": 0.0, "r²SCAN+rVV10": 0.0, "optB88-vdW": 0.0, "RPBE": 0.0}, {"member": "NiCp(NO)", "note": "With no Hubbard U, rev-vdW-DF2 forms NiO from its elements with a static energy of -1.50 eV, 40% less in size than r²SCAN+rVV10's -2.51, so it may miss an oxide. The precursor's carbon has no sink in the model's main runs, so any that stays shuts the face, and limits the growth by assumption. A lack of deposition by the precursor alone, or a window's upper end, is therefore no sign that it's stable. In the other limit, if its carbon can also become graphite with no barrier, which may be too easy, the precursor alone first goes on depositing at 300 °C in rev-vdW-DF2. Only bare C atoms and chains become graphite, so any other fragments can jam the face, and delay that by over 100 K.", "rev-vdW-DF2": 0.0, "r²SCAN+rVV10": 0.0, "optB88-vdW": 0.0, "RPBE": 0.0}, {"member": "NiCp2", "note": "The precursor's carbon has no sink in the model's main runs, so any that stays shuts the face, and limits the growth by assumption. A lack of deposition by the precursor alone, or a window's upper end, is therefore no sign that it's stable. In the other limit, if its carbon can also become graphite with no barrier, which may be too easy, the precursor alone first goes on depositing at 275 °C in rev-vdW-DF2. Only bare C atoms and chains become graphite, so any other fragments can jam the face, and delay that by over 100 K.", "rev-vdW-DF2": 0.0, "r²SCAN+rVV10": 0.0, "optB88-vdW": 0.0, "RPBE": 0.0}], "agreement": {"margin": 25.0, "all methods but RPBE": {"on_each_member's_sign": {"agree": 0, "disagree": 0, "too_close_to_tell": 12}, "on_each_pair's_order": {"agree": 0, "disagree": 0, "too_close_to_tell": 66}}, "all methods": {"on_each_member's_sign": {"agree": 0, "disagree": 0, "too_close_to_tell": 12}, "on_each_pair's_order": {"agree": 0, "disagree": 0, "too_close_to_tell": 66}}, "r²SCAN+rVV10 against rev-vdW-DF2": {"on_each_member's_sign": {"agree": 0, "disagree": 0, "too_close_to_tell": 12}, "on_each_pair's_order": {"agree": 0, "disagree": 0, "too_close_to_tell": 66}, "mean_difference": 0.0, "mean_absolute_difference_as_percent_of_the_mean_size": null, "mean_absolute_difference_in_changes_between_members_as_percent_of_their_mean_size": null}, "optB88-vdW against rev-vdW-DF2": {"on_each_member's_sign": {"agree": 0, "disagree": 0, "too_close_to_tell": 12}, "on_each_pair's_order": {"agree": 0, "disagree": 0, "too_close_to_tell": 66}, "mean_difference": 0.0, "mean_absolute_difference_as_percent_of_the_mean_size": null, "mean_absolute_difference_in_changes_between_members_as_percent_of_their_mean_size": null}, "RPBE against rev-vdW-DF2": {"on_each_member's_sign": {"agree": 0, "disagree": 0, "too_close_to_tell": 12}, "on_each_pair's_order": {"agree": 0, "disagree": 0, "too_close_to_tell": 66}, "mean_difference": 0.0, "mean_absolute_difference_as_percent_of_the_mean_size": null, "mean_absolute_difference_in_changes_between_members_as_percent_of_their_mean_size": null}}}]}